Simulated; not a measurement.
{"formula": "Sc11Mg9Pt4", "space_group": "Cmmm", "property": "magnetic ground state among collinear orders", "method": {"name": "r²SCAN", "program": "dft", "known_error": "On metals with no moment on V to Ni or in an f shell in our tests, it told rightly whether a magnet has a net moment or is an antiferromagnet in 4 of 7, gave moments to 7 of 18 that have no magnetic order, and made weak magnets' moments several times too large. Its competing phases and elements may have used any of our builds. Put on one zero, their energies agreed within 0.13 meV per atom in nine of ten, but about one magnetic run in fifty ended in another state."}, "notes": ["The moments are spins alone, and a site's is that within a sphere whose radius is about 0.4 of its atom's shortest bond.", "A label such as Sc1 counts that element's sites, in the structure's order.", "The values with spin–orbit coupling rest on a further run, with no atom moved and the spins started along c. All the others leave it out."], "caution": "Some of these results are doubtful; see the notes after them.", "structure": {"cell": {"a": 14.141, "b": 21.296, "c": 3.428}, "sites": [["Sc", "2a", 0, 0, 0], ["Sc", "4g", 0.3103, 0, 0], ["Sc", "4i", 0, 0.1545, 0], ["Sc", "4i", 0, 0.3718, 0], ["Sc", "8p", 0.2529, 0.3308, 0], ["Mg", "2c", 0.5, 0, 0.5], ["Mg", "8q", 0.1072, 0.2593, 0.5], ["Mg", "8q", 0.1461, 0.0721, 0.5], ["Pt", "8q", 0.1497, 0.399, 0.5]], "relaxed_in": "r²SCAN", "starting_structure": "a guess, made by putting other elements into a known structure and scaling its cell"}, "values": {"magnetic_order": "ferromagnetic", "kind_of_order_is_decided_in_this_method": false, "net_moment_μB_per_formula_unit": 1.19, "magnetisation_T": 0.027, "site_moments_μB": {"Sc1": 0.36, "Sc3": 0.12}, "spin_polarisation_at_fermi_level_percent": -2, "with_spin_orbit": {"sizes_of_spin_moments_μB": {"Sc": {"from": 0.0, "to": 0.31}}, "net_spin_moment_μB_per_formula_unit": 1.12}, "without_it_on_the_same_k_points": {"sizes_of_spin_moments_μB": {"Sc": {"from": 0.0, "to": 0.32}}, "net_spin_moment_μB_per_formula_unit": 1.19}, "list_of_orders": [{"order": "the ground state's order", "energy_meV_per_magnetic_atom": -1.2}, {"order": "parallel spins", "energy_meV_per_magnetic_atom": 0}, {"order": "spins opposed in all of the Sc3–Sc3 pairs at 8.16 Å", "energy_meV_per_magnetic_atom": 3.0}, {"order": "no moments", "energy_meV_per_magnetic_atom": 15.4}]}, "ground_state": {"method": "r²SCAN", "program": "dft", "energy_above_hull_meV_per_atom": 12}, "notes_on_the_results": {"notes": ["By their coarse meshes of k-points, the list's energies can be several meV off.", "The polarisation is averaged over about 0.1 eV, and is negative since it favours the minority spin.", "The magnetic order is undecided, since the lowest states are too close to rank with confidence. One of them has opposed spins and no net moment, and the values are for another. DFT often gives a metal weak moments that the real one lacks, so this one's may not be real.", "No state is clearly lower than this one, of those found from nine collinear starts. The list's distances and energies, per magnetic atom, are from rougher runs with fewer k-points, on the structure relaxed from parallel spins. With the full k-points, and relaxed only where that promised a gain, the best other state lies 0.4 meV per magnetic atom lower. That is so slight that parallel spins are shown by convention. Most of the moment lies outside the spheres of the atoms that count as magnetic, so these energies aren't couplings between those atoms' spins. The atoms that count as magnetic here are 1/11 of the Sc."]}}